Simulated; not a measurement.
{"series": "Adsorption of compounds of Ta on hydroxylated anatase TiO₂(001), with 4.7 terminal OH per nm²", "what_changes": "the ligands", "about": "These values are gathered from the members' own records, and the series may have further members that aren't given here. A pair of members is compared in the methods that have both. The methods disagree on it if two put it in opposite orders, each by more than any stated margin, and it's otherwise too close to tell if one is within that margin. Signs are counted likewise. A percentage is null where the mean size is within the margin. Agreement between methods doesn't show that they're right.", "quantities": [{"quantity": "adsorption energy, in eV", "methods_and_checks": ["Plane-wave PAW DFT, with one adsorbate in a periodic slab's cell. A learned potential proposed the poses, r²SCAN+rVV10 relaxed the best, and the other functionals took its lowest structure, which they relaxed again on metals and left as it was elsewhere, so another form may be lower in them. Each value is for the lowest structure found in which the adsorbate stays whole, counted from the clean slab and the free adsorbate, and is negative for binding. A member that reacted in every start, or in effect in its lowest structure, is missing. Reactions weren't searched for and no barrier was calculated, so a member with no remark on a lower product may be only metastable too. Members can also differ in their cell, as each one's coverage shows, and unlike surfaces in their slab's thickness and in how fully they're ended."], "members": [{"member": "TaF5", "note": "0.8 per nm²; Ta bonded to the surface's O at 1.82 Å, hydrogen-bonded, with 1 Ta–F bond much stretched, with 4 Ti–O and 1 O–H bonds of the slab opened, reaching below the outermost atoms; counted from the monomer, though its vapour can be largely dimers; its class is unchecked against measurements; its own record has a doubt", "r²SCAN+rVV10": -2.3, "rev-vdW-DF2": -1.74, "RPBE-D3": -1.34, "HSE06-D3": -2.18, "ωB97M-V": -2.35}, {"member": "TaCl5", "note": "0.8 per nm²; Ta bonded to the surface's O at 2.14 Å, hydrogen-bonded; its class is unchecked against measurements", "r²SCAN+rVV10": -1.57, "rev-vdW-DF2": -1.28, "RPBE-D3": -1.33, "HSE06-D3": -1.76, "ωB97M-V": -1.65}, {"member": "Ta(NMe2)5", "note": "0.8 per nm²; no bond to the surface; the search also met a lower product of a reaction, at -1.96 eV in r²SCAN+rVV10; its class is unchecked against measurements; its own record has a doubt", "r²SCAN+rVV10": -0.91, "rev-vdW-DF2": -0.74, "RPBE-D3": -1.02, "HSE06-D3": -1.1}, {"member": "Ta(NtBu)(NEt2)3", "note": "0.4 per nm²; hydrogen-bonded; the search also met a lower product of a reaction, at -2.04 eV in r²SCAN+rVV10; its class is unchecked against measurements", "r²SCAN+rVV10": -1.41, "rev-vdW-DF2": -1.15, "RPBE-D3": -1.48, "HSE06-D3": -1.52, "ωB97M-V": -1.39}], "agreement": {"margin": 0.05, "all methods": {"on_each_member's_sign": {"agree": 4, "disagree": 0}, "on_each_pair's_order": {"agree": 3, "disagree": 2, "too_close_to_tell": 1}}, "rev-vdW-DF2 against r²SCAN+rVV10": {"on_each_member's_sign": {"agree": 4, "disagree": 0}, "on_each_pair's_order": {"agree": 6, "disagree": 0}, "mean_difference": 0.32, "mean_absolute_difference_as_percent_of_the_mean_size": 20.7, "mean_absolute_difference_in_changes_between_members_as_percent_of_their_mean_size": 27.7}, "RPBE-D3 against r²SCAN+rVV10": {"on_each_member's_sign": {"agree": 4, "disagree": 0}, "on_each_pair's_order": {"agree": 3, "disagree": 2, "too_close_to_tell": 1}, "mean_difference": 0.255, "mean_absolute_difference_as_percent_of_the_mean_size": 22.3, "mean_absolute_difference_in_changes_between_members_as_percent_of_their_mean_size": 81.3}, "HSE06-D3 against r²SCAN+rVV10": {"on_each_member's_sign": {"agree": 4, "disagree": 0}, "on_each_pair's_order": {"agree": 6, "disagree": 0}, "mean_difference": -0.0925, "mean_absolute_difference_as_percent_of_the_mean_size": 9.9, "mean_absolute_difference_in_changes_between_members_as_percent_of_their_mean_size": 23.3}, "ωB97M-V against r²SCAN+rVV10": {"on_each_member's_sign": {"agree": 3, "disagree": 0}, "on_each_pair's_order": {"agree": 3, "disagree": 0}, "mean_difference": -0.0367, "mean_absolute_difference_as_percent_of_the_mean_size": 2.8, "mean_absolute_difference_in_changes_between_members_as_percent_of_their_mean_size": 11.2}}}]}